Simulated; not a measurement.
{"material": "P6₃/mmc ZrNi₃(10-10) on Ibam SiS₂(110)", "family": "metals on semiconductors and insulators", "design": {"substrate": "SiS2", "film": "ZrNi3", "fit": 1}, "method": "One abrupt interface between two stoichiometric slabs in vacuum, at 0 K, with the film strained to the substrate. Indices are on the axes of each space group's standard setting. Each crystal was relaxed beforehand in r²SCAN+rVV10 in VASP. The learned potential PET-MAD ranked its faces and endings, and with D3 chose the arrangement, and but for magnetic metals and some other magnets set the film's thinning and inner displacements and each slab's far face, which DFT holds as they are. r²SCAN+rVV10 in our DFT code (PAW, 480 eV, dipole correction) relaxed up to 6 Å on each side of the interface, and the same atoms of each slab alone, for up to three pairs of endings. The values are those of the pair with the highest work of separation less the cost of its two cuts, which is the potential's less what the bare slabs gain in DFT. Band edges are those of the unstrained bulk crystals in HSE06, plus any spin–orbit shift from r²SCAN in VASP, lined up by the atoms' potentials in each slab's middle, and followed to the interface along any field there.", "check_against_measurements": {"summary": "The barriers were compared with published measurements on 249 pairs, whatever face was measured and with a pair's two barriers related by its measured gap, and were 0.45 eV off for electrons and 0.53 for holes (root mean square), with the largest misses on wide gaps. Their differences between two substrates under one metal beat predicting none, though for electrons only narrowly without the gaps of over 5 eV, but those between two metals on one substrate didn't: they were 0.44 eV off against 0.38, though 70% of those measured at 0.2 eV or more had the right sign. The works were compared with those of 62 pairs, mostly from liquid drops on ceramics or glass and then raised by 28% (the median by which the solid metals' calculated surface energies exceed their liquids' measured surface tensions), and were 0.76 J/m² too high on average, most of all on nitrides, SiC and diamond, and their differences were worse than predicting none (1.04 against 0.54 J/m²). The dipole is unchecked. Where two metals' barriers were calculated to differ by 0.65 eV or more, the measured difference was typically a third of that, so a ranking of metals is the calculation's, and may not hold in real contacts. The 25 electron barriers that were calculated at 0.6 eV or less, with 1.5 eV or more for holes, were 0.5 eV too low on average. About a fifth of the library was added after this comparison: most of its magnets, ordered alloys and semimetals, every crystal of over 24 atoms, and those with Pr, Nd or a noble gas. Eleven electron barriers with those metals, seven of them Cr's, were then 0.77 eV off, or 0.43 without Cr on BN, which was 2.2 eV too low. Three more were stopped unfinished.", "properties": {"electron barrier": {"bar": "missed, with an error in a change of substrate of 0.63 eV, against a bar of 0.40 and 1.31 for predicting no change", "least_change_taken_as_resolved": "0.65 eV"}, "hole barrier": {"bar": "missed, with an error in a change of substrate of 0.80 eV, against a bar of 0.40 and 1.71 for predicting no change", "least_change_taken_as_resolved": "0.8 eV"}}, "failed": {"a barrier's change between two metals on one substrate": "an error of 0.44 eV, against a bar of 0.40 and 0.38 for predicting no change", "work of separation": "an error in a change of 1.04 J/m², against a bar of 0.45 and 0.54 for predicting no change"}}, "known_limit": "Against measurements of liquid metals on crystals with a gap, this method's works of separation did worse than predicting no change. They are those of ideal, clean faces, and can be many times the measured ones, above all on diamond, SiC and nitrides. Our DFT code often warns that a k-mesh, which is shifted off Γ, lacks the crystal's symmetry. For 107 bulk crystals with that warning, the HSE06 gaps were within 0.1 eV of VASP's. Its effect on the slabs is untested.", "warnings": ["Nothing tests how far the two crystals would react in time, or whether this interface could be grown. Other faces, endings or oxygen contents can give very different values."], "caution": "Some of these results are doubtful; see the notes after them.", "substrate": {"formula": "SiS2", "space_group": "Ibam", "lattice_lengths_A": [5.58, 9.494, 5.525], "face": "(110)", "cells_in_the_ending": 1, "outer_planes_before_relaxing": "S, S at 1.1 Å, Si₂ at 1.6 Å, S at 2.0 Å", "on_the_relaxed_bare_face": "each element's outermost atom lies at a depth of 0.0 Å for S and 1.6 Å for Si", "hse06_gap_eV": 3.88, "r2scan_rvv10_gap_without_spin_orbit_coupling_eV": 3.13, "spin_orbit_coupling_included": false, "bare_ionisation_energy_eV": 6.87, "bare_electron_affinity_eV": 2.99}, "film": {"formula": "ZrNi3", "space_group": "P6_3/mmc", "lattice_lengths_A": [5.248, 5.248, 4.263], "face": "(10-10)", "cells_in_the_ending": 1, "outer_planes_before_relaxing": "ZrNi, Ni₂ at 0.8 Å, Ni₂ at 2.2 Å, ZrNi at 3.0 Å", "on_the_relaxed_bare_face": "each element's outermost atom lies at a depth of 0.0 Å for Zr and 0.2 Å for Ni", "note": "The lattice lengths are the unstrained crystal's, and the bare levels the strained film's.", "bare_work_function_eV": 3.96}, "fit": "4 cells of ZrNi₃(10-10) on 3 of SiS₂(110), with [1-21-6] along [1-13], in 91.3 Å² and 168 atoms; the film is strained by +4.9% and −2.8% in the plane and −0.7% along its normal", "values": {"electron_barrier_eV": 1.31, "hole_barrier_eV": 2.56, "work_of_separation_J_per_m2": 1.63, "shortest_distance_across_A": 2.07, "interface_dipole_eV": -0.35}, "standard_errors": {}, "definitions": {"electron_barrier_eV": "The substrate's conduction edge less the Fermi level.", "hole_barrier_eV": "The Fermi level less the substrate's valence edge.", "work_of_separation_J_per_m2": "The energy to part the interface into two relaxed slabs, with the film still strained.", "shortest_distance_across_A": "The shortest distance between an atom of the substrate and one of the film.", "interface_dipole_eV": "How far joining raises the film's levels against the substrate's, from where a common vacuum level puts them."}, "search": ["the learned potential PET-MAD, with D3's dispersion, relaxed 32 placings of 2 pairs of endings, and has a work of separation of 1.72 J/m² for this one", "SiS₂ ends, before relaxing and in one cell of its face, in S, S at 1.1 Å, Si₂ at 1.6 Å, S at 2.0 Å", "ZrNi₃ ends, before relaxing and in one cell of its face, in ZrNi, Ni₂ at 0.8 Å, Ni₂ at 2.2 Å, ZrNi at 3.0 Å"], "other_endings": ["in the same DFT with ZrNi₃ ending in Ni₂, ZrNi at 0.8 Å, ZrNi at 2.4 Å, which ranks 0.46 J/m² behind: electron barrier 1.33 eV, hole barrier 2.55 eV, dipole +0.53 eV and work of separation 1.26 J/m², with a bare work function of 4.84 eV for ZrNi₃ and Ni–S nearest across (its joined cell's furthest atom, of S, moved 2.05 Å; less sure, for a rearranged joined cell and the start of a reaction or of mixing)"], "bonding": "shortest distance across 2.07 Å (Ni–S, the film's atom first); contacts within 1.17 times their covalent radii and 0.7 Å of both atoms' shortest: Ni–S 6.6 per nm² at 2.07–2.68 Å, Ni–Si 5.5 per nm² at 2.19–2.30 Å, Zr–S 7.7 per nm² at 2.50–3.13 Å", "structure": {"cell_A": [[-8.287, -5.506, 0.0], [8.287, -5.506, 0.0], [0.0, 0.0, 44.8]], "symbols": "S S Si Si S S S S Si Si S S S S Si Si S S S S Si Si S S S S Si Si S S S S Si Si S S S S Si Si S S S S Si Si S S S S Si Si S S S S Si Si S S S S Si Si S S S S Si Si S S Zr Ni Ni Ni Ni Ni Ni Zr Zr Ni Ni Ni Ni Ni Ni Zr Zr Ni Ni Ni Ni Ni Ni Zr Zr Ni Ni Ni Ni Ni Ni Zr Zr Ni Ni Ni Ni Ni Ni Zr Zr Ni Ni Ni Ni Ni Ni Zr Zr Ni Ni Ni Ni Ni Ni Zr Zr Ni Ni Ni Ni Ni Ni Zr Zr Ni Ni Ni Ni Ni Ni Zr Zr Ni Ni Ni Ni Ni Ni Zr Zr Ni Ni Ni Ni Ni Ni Zr Zr Ni Ni Ni Ni Ni Ni Zr", "substrate_atoms": 72, "positions_from_the_learned_potential_A": [[-2.76, -2.88, 6.79], [-0.0, -0.98, 8.03], [4.14, -8.07, 8.39], [-1.39, -2.56, 8.39], [-0.0, -4.15, 8.73], [-2.77, -2.24, 9.98], [0.0, -0.23, 11.67], [0.0, -3.79, 12.81], [1.38, -5.36, 13.24], [-1.38, -5.36, 13.24], [5.52, -6.92, 13.68], [-2.76, -4.98, 14.82], [0.0, -3.06, 16.48], [5.52, -6.62, 17.62], [-1.38, -2.68, 18.05], [4.14, -8.18, 18.05], [-2.76, -4.24, 18.49], [0.0, -2.28, 19.63], [5.56, -6.58, 21.3], [-2.47, -3.64, 24.1], [-1.45, -5.41, 23.51], [1.39, -5.41, 22.74], [0.29, -1.78, 23.49], [0.43, -5.22, 24.66], [2.76, -2.88, 6.79], [-2.77, -6.49, 8.03], [1.38, -2.56, 8.39], [-4.15, -8.07, 8.39], [5.52, -4.15, 8.73], [2.76, -2.24, 9.98], [-2.76, -5.74, 11.67], [5.52, -3.79, 12.81], [6.91, -5.36, 13.24], [4.14, -5.36, 13.24], [-5.52, -6.92, 13.68], [2.76, -4.98, 14.82], [-2.76, -8.57, 16.48], [-5.52, -6.62, 17.62], [-4.14, -8.18, 18.05], [1.38, -2.68, 18.05], [2.76, -4.24, 18.49], [-2.76, -7.83, 19.65], [-5.17, -5.05, 22.96], [2.98, -4.1, 22.18], [4.14, -5.81, 22.69], [7.05, -5.97, 22.71], [-2.56, -7.14, 23.5], [5.57, -5.39, 24.28], [-0.0, -8.38, 6.79], [2.76, -6.49, 8.03], [-1.38, -8.07, 8.39], [1.38, -8.07, 8.39], [-5.53, -4.15, 8.73], [-0.0, -7.75, 9.98], [2.76, -5.74, 11.67], [-5.52, -3.79, 12.81], [-4.14, -5.36, 13.24], [-6.91, -5.36, 13.24], [0.0, -6.92, 13.68], [0.0, -10.48, 14.82], [2.76, -8.57, 16.48], [0.0, -6.62, 17.62], [1.38, -8.18, 18.05], [-1.38, -8.18, 18.05], [0.0, -9.75, 18.49], [2.76, -7.83, 19.65], [-0.36, -5.38, 21.59], [-0.02, -9.95, 22.03], [-7.12, -5.18, 23.77], [-4.81, -4.71, 25.06], [2.58, -7.18, 23.19], [-0.07, -8.71, 24.91], [-4.89, -7.3, 38.01], [-4.89, -4.55, 37.92], [-2.81, -8.84, 37.36], [-2.82, -5.76, 37.35], [-4.89, -5.81, 35.9], [3.4, -3.29, 35.9], [-2.82, -4.55, 35.2], [-2.81, -7.3, 35.19], [3.4, -4.55, 33.57], [-4.89, -7.3, 33.53], [-2.82, -6.07, 32.83], [-2.82, -8.54, 32.83], [3.4, -3.03, 31.41], [-4.89, -6.07, 31.41], [-2.81, -7.3, 30.71], [-2.83, -4.56, 30.66], [-4.87, -7.31, 29.08], [-4.9, -4.57, 29.01], [-2.8, -8.82, 28.31], [-2.82, -5.79, 28.27], [-4.92, -5.9, 26.9], [3.4, -3.24, 26.93], [5.45, -4.55, 26.26], [-2.8, -7.32, 26.05], [-0.74, -1.79, 38.01], [-0.74, -10.05, 37.92], [1.33, -3.33, 37.36], [-6.96, -5.76, 37.35], [7.54, -5.81, 35.9], [-0.74, -3.29, 35.9], [1.33, -10.05, 35.2], [1.33, -1.79, 35.19], [-0.74, -4.55, 33.57], [-0.74, -1.79, 33.53], [-6.96, -6.07, 32.83], [1.33, -3.03, 32.83], [-0.75, -3.03, 31.41], [-0.75, -0.56, 31.41], [1.32, -1.79, 30.71], [1.33, -10.05, 30.64], [-0.75, -1.78, 29.05], [-0.73, -10.04, 29.02], [1.33, -3.24, 28.38], [-6.96, -5.79, 28.25], [7.52, -5.81, 26.93], [-0.77, -3.3, 26.97], [1.35, -4.45, 26.37], [1.23, -1.82, 26.09], [-0.74, -7.3, 38.01], [-0.74, -4.55, 37.92], [1.33, -8.84, 37.36], [1.33, -5.76, 37.35], [-0.74, -5.81, 35.9], [-0.74, -8.79, 35.9], [1.33, -4.55, 35.2], [1.33, -7.3, 35.19], [-0.74, -10.05, 33.57], [-0.74, -7.3, 33.53], [1.33, -6.07, 32.83], [1.33, -8.54, 32.83], [-0.75, -8.54, 31.41], [-0.75, -6.07, 31.41], [1.33, -7.3, 30.71], [1.32, -4.55, 30.68], [-0.73, -7.3, 29.05], [-0.75, -4.56, 29.05], [1.34, -8.84, 28.25], [1.34, -5.79, 28.35], [-0.74, -5.76, 26.94], [-0.77, -8.84, 26.91], [-6.96, -4.63, 25.96], [1.55, -7.22, 26.08], [3.4, -7.3, 38.01], [3.4, -4.55, 37.92], [-2.81, -3.33, 37.36], [5.47, -5.76, 37.35], [3.4, -5.81, 35.9], [-4.89, -3.29, 35.9], [5.47, -4.55, 35.2], [5.47, -7.3, 35.19], [-4.89, -4.55, 33.57], [3.4, -7.3, 33.53], [5.47, -6.07, 32.83], [-2.82, -3.03, 32.83], [3.4, -8.54, 31.41], [3.4, -6.07, 31.41], [5.47, -7.3, 30.71], [5.47, -4.55, 30.67], [3.39, -7.3, 29.05], [3.4, -4.52, 29.06], [-2.84, -3.32, 28.32], [5.47, -5.8, 28.34], [3.44, -5.68, 26.96], [-4.89, -3.38, 26.88], [-2.81, -4.58, 26.16], [5.46, -7.35, 26.15]], "relaxed_positions_A": [[-2.76, -2.88, 6.79], [-0.0, -0.98, 8.03], [4.14, -8.07, 8.39], [-1.39, -2.56, 8.39], [-0.0, -4.15, 8.73], [-2.77, -2.24, 9.98], [0.0, -0.23, 11.67], [0.0, -3.79, 12.81], [1.38, -5.36, 13.24], [-1.38, -5.36, 13.24], [5.52, -6.92, 13.68], [-2.76, -4.98, 14.82], [0.0, -3.06, 16.48], [5.52, -6.62, 17.62], [-1.38, -2.68, 18.05], [4.14, -8.18, 18.05], [-2.76, -4.24, 18.49], [0.01, -2.28, 19.63], [5.59, -6.56, 21.32], [-2.47, -3.59, 24.09], [-1.43, -5.36, 23.57], [1.4, -5.38, 22.72], [0.29, -1.76, 23.5], [0.48, -5.16, 24.65], [2.76, -2.88, 6.79], [-2.77, -6.49, 8.03], [1.38, -2.56, 8.39], [-4.15, -8.07, 8.39], [5.52, -4.15, 8.73], [2.76, -2.24, 9.98], [-2.76, -5.74, 11.67], [5.52, -3.79, 12.81], [6.91, -5.36, 13.24], [4.14, -5.36, 13.24], [-5.52, -6.92, 13.68], [2.76, -4.98, 14.82], [-2.76, -8.57, 16.48], [-5.52, -6.62, 17.62], [-4.14, -8.18, 18.05], [1.38, -2.68, 18.05], [2.76, -4.24, 18.49], [-2.76, -7.83, 19.64], [-5.1, -5.06, 22.96], [3.0, -4.09, 22.15], [4.15, -5.8, 22.7], [7.05, -5.93, 22.75], [-2.5, -7.13, 23.53], [5.55, -5.36, 24.3], [-0.0, -8.38, 6.79], [2.76, -6.49, 8.03], [-1.38, -8.07, 8.39], [1.38, -8.07, 8.39], [-5.53, -4.15, 8.73], [-0.0, -7.75, 9.98], [2.76, -5.74, 11.67], [-5.52, -3.79, 12.81], [-4.14, -5.36, 13.24], [-6.91, -5.36, 13.24], [0.0, -6.92, 13.68], [0.0, -10.48, 14.82], [2.76, -8.57, 16.48], [0.0, -6.62, 17.62], [1.38, -8.18, 18.05], [-1.38, -8.18, 18.05], [0.0, -9.75, 18.49], [2.76, -7.83, 19.64], [-0.37, -5.35, 21.6], [0.02, -9.94, 22.05], [-7.05, -5.19, 23.75], [-4.81, -4.71, 25.07], [2.57, -7.16, 23.14], [-0.1, -8.75, 24.93], [-4.89, -7.3, 38.01], [-4.89, -4.55, 37.93], [-2.82, -8.84, 37.36], [-2.82, -5.77, 37.36], [-4.89, -5.81, 35.9], [3.39, -3.29, 35.9], [-2.82, -4.55, 35.2], [-2.82, -7.31, 35.19], [3.39, -4.55, 33.57], [-4.89, -7.31, 33.53], [-2.82, -6.07, 32.83], [-2.82, -8.54, 32.83], [3.39, -3.04, 31.41], [-4.9, -6.07, 31.41], [-2.82, -7.31, 30.72], [-2.83, -4.56, 30.66], [-4.88, -7.32, 29.08], [-4.9, -4.57, 29.02], [-2.81, -8.83, 28.32], [-2.83, -5.8, 28.27], [-4.92, -5.89, 26.91], [3.39, -3.24, 26.92], [5.44, -4.57, 26.28], [-2.81, -7.34, 26.05], [-0.75, -1.8, 38.01], [-0.75, -10.06, 37.93], [1.32, -3.34, 37.36], [-6.96, -5.77, 37.36], [7.54, -5.81, 35.9], [-0.75, -3.29, 35.9], [1.32, -10.06, 35.2], [1.32, -1.8, 35.19], [-0.75, -4.55, 33.57], [-0.75, -1.8, 33.53], [-6.97, -6.07, 32.83], [1.32, -3.04, 32.83], [-0.75, -3.04, 31.41], [-0.75, -0.56, 31.41], [1.32, -1.8, 30.73], [1.32, -10.06, 30.64], [-0.75, -1.79, 29.07], [-0.74, -10.05, 29.05], [1.32, -3.24, 28.4], [-6.96, -5.8, 28.28], [7.53, -5.83, 26.95], [-0.78, -3.3, 27.0], [1.32, -4.46, 26.41], [1.22, -1.84, 26.09], [-0.75, -7.3, 38.01], [-0.75, -4.55, 37.93], [1.32, -8.84, 37.36], [1.32, -5.77, 37.36], [-0.75, -5.81, 35.9], [-0.75, -8.8, 35.9], [1.32, -4.55, 35.2], [1.32, -7.31, 35.19], [-0.75, -10.06, 33.57], [-0.75, -7.31, 33.53], [1.32, -6.07, 32.83], [1.32, -8.54, 32.83], [-0.75, -8.54, 31.41], [-0.75, -6.07, 31.41], [1.32, -7.31, 30.72], [1.32, -4.55, 30.69], [-0.75, -7.31, 29.06], [-0.76, -4.56, 29.07], [1.34, -8.83, 28.25], [1.32, -5.82, 28.37], [-0.75, -5.77, 26.95], [-0.78, -8.87, 26.93], [-6.94, -4.64, 25.93], [1.49, -7.21, 26.08], [3.4, -7.3, 38.01], [3.39, -4.55, 37.93], [-2.82, -3.34, 37.36], [5.47, -5.77, 37.36], [3.39, -5.81, 35.9], [-4.89, -3.29, 35.9], [5.46, -4.55, 35.2], [5.47, -7.31, 35.19], [-4.89, -4.55, 33.57], [3.39, -7.31, 33.53], [5.46, -6.07, 32.83], [-2.82, -3.04, 32.83], [3.39, -8.54, 31.41], [3.39, -6.07, 31.41], [5.46, -7.31, 30.72], [5.47, -4.55, 30.67], [3.38, -7.31, 29.05], [3.39, -4.53, 29.06], [-2.85, -3.31, 28.33], [5.46, -5.83, 28.35], [3.41, -5.7, 26.96], [-4.89, -3.36, 26.88], [-2.81, -4.57, 26.14], [5.46, -7.34, 26.15]], "largest_force_eV_per_A": 0.008}, "notes_on_the_results": {"warnings": ["The joined cell has rearranged, moving an atom of S in SiS₂ by 3.5 Å, and another search could end elsewhere.", "The crystals have begun to react or mix, and the values include that. These atoms have lost at least half of their shortest bonds to their own crystal, and are bonded to the other: 2 S of SiS₂ (from Si to Ni), 1 S of SiS₂ (from Si to Zr) and 1 Si of SiS₂ (from S to Ni)."]}, "run_times": ["structure search with the learned potential PET-MAD and D3 (168 atoms): 649 s on 16 vCPUs (AMD EPYC).", "r²SCAN+rVV10 potentials and edges of a bulk crystal in our DFT code (6 atoms): 4 s on 16 vCPUs (AMD EPYC).", "HSE06 band edges of a bulk crystal in our DFT code (6 atoms): 7 s on 16 vCPUs (AMD EPYC).", "r²SCAN+rVV10 relaxation of a slab in our DFT code, 5 runs (72 to 168 atoms): 34 to 553 s each on 16 vCPUs (AMD EPYC).", "r²SCAN+rVV10 single point of a slab in our DFT code, 2 runs (168 atoms): 324 to 329 s each on 60 vCPUs (Intel Xeon).", "r²SCAN+rVV10 single point of a slab in our DFT code, 3 runs (72 to 96 atoms): 60 to 184 s each on 16 vCPUs (AMD EPYC, Intel Xeon)."]}